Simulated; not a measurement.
{"material": "C2/m Ni₃Sn₄(001) on Ia-3 Mg₃P₂(100)", "family": "metals on semiconductors and insulators", "design": {"substrate": "Mg3P2", "film": "Ni3Sn4", "fit": 1}, "method": "One abrupt interface between two stoichiometric slabs in vacuum, at 0 K, with the film strained to the substrate. Indices are on the axes of each space group's standard setting. Each crystal was relaxed beforehand in r²SCAN+rVV10 in VASP. The learned potential PET-MAD ranked its faces and endings, and with D3 chose the arrangement, and but for magnetic metals and some other magnets set the film's thinning and inner displacements and each slab's far face, which DFT holds as they are. r²SCAN+rVV10 in our DFT code (PAW, 480 eV, dipole correction) relaxed up to 6 Å on each side of the interface, and the same atoms of each slab alone, for up to three pairs of endings. The values are those of the pair with the highest work of separation less the cost of its two cuts, which is the potential's less what the bare slabs gain in DFT. Band edges are those of the unstrained bulk crystals in HSE06, plus any spin–orbit shift from r²SCAN in VASP, lined up by the atoms' potentials in each slab's middle, and followed to the interface along any field there.", "check_against_measurements": {"summary": "The barriers were compared with published measurements on 249 pairs, whatever face was measured and with a pair's two barriers related by its measured gap, and were 0.45 eV off for electrons and 0.53 for holes (root mean square), with the largest misses on wide gaps. Their differences between two substrates under one metal beat predicting none, though for electrons only narrowly without the gaps of over 5 eV, but those between two metals on one substrate didn't: they were 0.44 eV off against 0.38, though 70% of those measured at 0.2 eV or more had the right sign. The works were compared with those of 62 pairs, mostly from liquid drops on ceramics or glass and then raised by 28% (the median by which the solid metals' calculated surface energies exceed their liquids' measured surface tensions), and were 0.76 J/m² too high on average, most of all on nitrides, SiC and diamond, and their differences were worse than predicting none (1.04 against 0.54 J/m²). The dipole is unchecked. Where two metals' barriers were calculated to differ by 0.65 eV or more, the measured difference was typically a third of that, so a ranking of metals is the calculation's, and may not hold in real contacts. The 25 electron barriers that were calculated at 0.6 eV or less, with 1.5 eV or more for holes, were 0.5 eV too low on average. About a fifth of the library was added after this comparison: most of its magnets, ordered alloys and semimetals, every crystal of over 24 atoms, and those with Pr, Nd or a noble gas. Eleven electron barriers with those metals, seven of them Cr's, were then 0.77 eV off, or 0.43 without Cr on BN, which was 2.2 eV too low. Three more were stopped unfinished.", "properties": {"electron barrier": {"bar": "missed, with an error in a change of substrate of 0.63 eV, against a bar of 0.40 and 1.31 for predicting no change", "least_change_taken_as_resolved": "0.65 eV"}, "hole barrier": {"bar": "missed, with an error in a change of substrate of 0.80 eV, against a bar of 0.40 and 1.71 for predicting no change", "least_change_taken_as_resolved": "0.8 eV"}}, "failed": {"a barrier's change between two metals on one substrate": "an error of 0.44 eV, against a bar of 0.40 and 0.38 for predicting no change", "work of separation": "an error in a change of 1.04 J/m², against a bar of 0.45 and 0.54 for predicting no change"}}, "known_limit": "Against measurements of liquid metals on crystals with a gap, this method's works of separation did worse than predicting no change. They are those of ideal, clean faces, and can be many times the measured ones, above all on diamond, SiC and nitrides.", "warnings": ["Only those faces of Mg₃P₂ that have small cells were tried, so it may have one of lower energy.", "Nothing tests how far the two crystals would react in time, or whether this interface could be grown. Other faces, endings or oxygen contents can give very different values."], "caution": "Some of these results are doubtful; see the notes after them.", "substrate": {"formula": "Mg3P2", "space_group": "Ia-3", "lattice_lengths_A": [11.969, 11.969, 11.969], "face": "(100)", "cells_in_the_ending": 1, "outer_planes_before_relaxing": "Mg, P₄ at 1.6 Å, Mg₇ at 2.8 Å (the cut goes through a plane of Mg₈, and leaves it partly filled, with Mg)", "on_the_relaxed_bare_face": "each element's outermost atom lies at a depth of 0.0 Å for Mg and 0.8 Å for P", "hse06_gap_eV": 2.23, "r2scan_rvv10_gap_without_spin_orbit_coupling_eV": 1.91, "spin_orbit_coupling_included": false, "bare_ionisation_energy_eV": 5.73, "bare_electron_affinity_eV": 3.49}, "film": {"formula": "Ni3Sn4", "space_group": "C2/m", "lattice_lengths_A": [12.135, 4.041, 5.201], "face": "(001)", "cells_in_the_ending": 1, "outer_planes_before_relaxing": "NiSn, Sn at 0.7 Å, Ni at 1.7 Å, Sn at 2.6 Å", "on_the_relaxed_bare_face": "each element's outermost atom lies at a depth of 0.0 Å for Sn and 0.1 Å for Ni", "note": "The lattice lengths are the unstrained crystal's, and the bare levels the strained film's.", "bare_work_function_eV": 4.45}, "fit": "6 cells of Ni₃Sn₄(001) on 1 of Mg₃P₂(100), with [010] along [001], in 143.2 Å² and 286 atoms; the film is strained by −1.3% and −1.4% in the plane and +1.4% along its normal", "values": {"electron_barrier_eV": 0.67, "hole_barrier_eV": 1.56, "work_of_separation_J_per_m2": 1.42, "shortest_distance_across_A": 2.21, "interface_dipole_eV": 0.29}, "standard_errors": {}, "definitions": {"electron_barrier_eV": "The substrate's conduction edge less the Fermi level.", "hole_barrier_eV": "The Fermi level less the substrate's valence edge.", "work_of_separation_J_per_m2": "The energy to part the interface into two relaxed slabs, with the film still strained.", "shortest_distance_across_A": "The shortest distance between an atom of the substrate and one of the film.", "interface_dipole_eV": "How far joining raises the film's levels against the substrate's, from where a common vacuum level puts them."}, "search": ["the learned potential PET-MAD, with D3's dispersion, relaxed 96 placings of 2 pairs of endings, and has a work of separation of 1.57 J/m² for this one", "Mg₃P₂ ends, before relaxing and in one cell of its face, in Mg, P₄ at 1.6 Å, Mg₇ at 2.8 Å (the cut goes through a plane of Mg₈, and leaves it partly filled, with Mg)", "Ni₃Sn₄ ends, before relaxing and in one cell of its face, in NiSn, Sn at 0.7 Å, Ni at 1.7 Å, Sn at 2.6 Å"], "other_endings": [], "bonding": "shortest distance across 2.21 Å (Ni–P, the film's atom first); contacts within 1.17 times their covalent radii and 0.7 Å of both atoms' shortest: Ni–P 2.8 per nm² at 2.21–2.31 Å, Sn–P 2.8 per nm² at 2.46–2.78 Å, Ni–Mg 2.8 per nm² at 2.55–2.76 Å, Sn–Mg 7.7 per nm² at 2.90–3.27 Å", "structure": {"cell_A": [[11.968, 0.0, 0.0], [0.0, 11.968, 0.0], [0.0, 0.0, 53.76]], "symbols": "Mg P P P P Mg Mg Mg Mg Mg Mg Mg Mg Mg Mg Mg P P P P P P P P Mg Mg Mg Mg Mg Mg Mg Mg Mg Mg Mg Mg P P P P P P P P Mg Mg Mg Mg Mg Mg Mg Mg Mg Mg Mg Mg P P P P P P P P Mg Mg Mg Mg Mg Mg Mg Mg Mg Mg Mg Mg P P P P P P P P Mg Mg Mg Mg Mg Mg Mg Mg Mg Mg Mg Mg P P P P P P P P Mg Mg Mg Mg Mg Mg Mg Mg Mg Mg Mg Mg P P P P P P P P Mg Mg Mg Mg Mg Mg Mg Mg Mg Mg Mg Mg P P P P P P P P Mg Mg Mg Mg Mg Mg Mg Mg Mg Mg Mg P P P P Mg Ni Sn Sn Ni Sn Sn Ni Ni Sn Sn Ni Sn Sn Ni Ni Sn Sn Ni Sn Sn Ni Ni Sn Sn Ni Sn Sn Ni Ni Sn Sn Ni Sn Sn Ni Ni Sn Sn Ni Sn Sn Ni Ni Sn Sn Ni Sn Sn Ni Ni Sn Sn Ni Sn Sn Ni Ni Sn Sn Ni Sn Sn Ni Ni Sn Sn Ni Sn Sn Ni Ni Sn Sn Ni Sn Sn Ni Ni Sn Sn Ni Sn Sn Ni Ni Sn Sn Ni Sn Sn Ni Ni Sn Sn Ni Sn Sn Ni Ni Sn Sn Ni Sn Sn Ni Ni Sn Sn Ni Sn Sn Ni Ni Sn Sn Ni Sn Sn Ni Ni Sn Sn Ni Sn Sn Ni", "substrate_atoms": 160, "positions_from_the_learned_potential_A": [[1.86, 1.65, 7.16], [5.6, 8.8, 7.98], [0.47, 3.21, 8.19], [3.03, 0.06, 8.47], [9.02, 6.01, 8.66], [1.65, 10.45, 9.79], [10.52, 4.23, 9.38], [7.5, 7.92, 9.18], [4.38, 1.59, 9.86], [1.7, 4.5, 9.85], [4.5, 7.61, 9.72], [8.96, 11.96, 10.73], [7.69, 4.77, 10.3], [1.21, 1.52, 10.01], [10.26, 7.27, 10.35], [4.98, 10.55, 9.5], [8.84, 9.24, 11.14], [9.14, 2.76, 11.12], [2.97, 2.94, 11.39], [3.02, 9.05, 11.28], [6.16, 0.34, 11.09], [0.04, 5.72, 11.29], [11.81, 11.64, 11.12], [5.93, 6.21, 11.31], [10.77, 1.43, 12.6], [4.61, 4.53, 12.54], [7.15, 10.53, 12.58], [1.4, 7.46, 12.48], [4.36, 1.27, 12.86], [1.68, 10.64, 12.83], [7.7, 7.42, 12.73], [10.22, 4.53, 12.76], [4.54, 7.71, 12.9], [7.48, 1.85, 12.82], [10.49, 10.14, 12.85], [1.43, 4.29, 12.98], [2.99, 5.98, 13.97], [8.98, 0.0, 13.97], [11.69, 2.99, 14.25], [0.28, 8.98, 14.25], [6.27, 8.98, 14.25], [5.7, 2.99, 14.25], [8.98, 5.98, 14.54], [2.99, 0.0, 14.54], [7.42, 4.23, 15.62], [4.55, 10.22, 15.62], [1.44, 1.75, 15.62], [10.53, 7.73, 15.62], [7.73, 10.61, 15.69], [10.22, 1.36, 15.69], [4.23, 4.62, 15.69], [1.75, 7.34, 15.69], [1.36, 10.53, 16.0], [7.34, 7.42, 16.0], [4.62, 1.44, 16.0], [10.61, 4.55, 16.0], [2.99, 2.99, 17.25], [2.99, 8.98, 17.25], [8.98, 8.98, 17.25], [8.98, 2.99, 17.25], [0.0, 6.27, 17.25], [5.98, 11.69, 17.25], [5.98, 5.7, 17.25], [0.0, 0.28, 17.25], [4.62, 7.42, 18.49], [10.61, 10.53, 18.49], [1.36, 4.55, 18.49], [7.34, 1.44, 18.49], [10.22, 7.34, 18.8], [7.73, 4.62, 18.8], [1.75, 1.36, 18.8], [4.23, 10.61, 18.8], [10.53, 1.75, 18.88], [1.44, 7.73, 18.88], [4.55, 4.23, 18.88], [7.42, 10.22, 18.88], [8.98, 0.0, 19.96], [2.99, 5.98, 19.96], [5.7, 8.98, 20.24], [6.27, 2.99, 20.24], [0.28, 2.99, 20.24], [11.69, 8.98, 20.24], [2.99, 0.0, 20.52], [8.98, 5.98, 20.52], [1.44, 10.22, 21.6], [10.53, 4.23, 21.6], [7.42, 7.73, 21.6], [4.55, 1.75, 21.6], [4.23, 7.34, 21.68], [10.22, 10.61, 21.68], [1.75, 4.62, 21.68], [7.73, 1.36, 21.68], [7.34, 4.55, 21.99], [1.36, 1.44, 21.99], [10.61, 7.42, 21.99], [4.62, 10.53, 21.99], [8.98, 8.98, 23.23], [8.98, 2.99, 23.23], [2.99, 2.99, 23.23], [2.99, 8.98, 23.23], [5.98, 0.28, 23.23], [0.0, 5.7, 23.23], [0.0, 11.69, 23.23], [5.98, 6.27, 23.23], [10.61, 1.44, 24.47], [4.62, 4.55, 24.47], [7.34, 10.53, 24.47], [1.36, 7.42, 24.47], [4.23, 1.36, 24.79], [1.75, 10.61, 24.79], [7.73, 7.34, 24.79], [10.22, 4.62, 24.79], [4.55, 7.73, 24.86], [7.42, 1.75, 24.86], [10.53, 10.22, 24.86], [1.44, 4.23, 24.86], [2.99, 5.98, 25.94], [8.98, 0.0, 25.94], [11.69, 2.99, 26.22], [0.28, 8.98, 26.22], [6.27, 8.98, 26.22], [5.7, 2.99, 26.22], [8.98, 5.98, 26.51], [2.99, 0.0, 26.51], [7.4, 4.27, 27.59], [4.55, 10.22, 27.53], [1.45, 1.8, 27.62], [10.54, 7.7, 27.57], [7.72, 10.55, 27.63], [10.19, 1.43, 27.63], [4.19, 4.62, 27.65], [1.78, 7.35, 27.62], [1.38, 10.56, 28.0], [7.3, 7.41, 27.91], [4.58, 1.47, 28.04], [10.62, 4.54, 27.91], [2.93, 3.03, 29.19], [3.13, 8.99, 29.22], [8.89, 8.85, 29.22], [9.02, 3.09, 29.25], [0.03, 6.15, 29.21], [5.96, 11.58, 29.22], [5.98, 5.79, 29.2], [11.94, 0.41, 29.18], [4.82, 7.51, 30.63], [10.36, 10.68, 30.04], [1.32, 4.38, 30.6], [7.5, 1.28, 30.16], [10.37, 7.38, 30.73], [7.68, 4.72, 30.81], [4.2, 10.72, 30.9], [10.63, 2.01, 30.92], [1.53, 7.64, 30.57], [4.45, 4.31, 30.65], [7.36, 10.11, 30.86], [8.98, 0.0, 31.88], [2.98, 6.08, 31.92], [6.15, 2.78, 31.55], [0.03, 9.37, 31.4], [0.92, 11.93, 31.45], [0.74, 8.64, 46.48], [2.73, 10.24, 46.6], [0.74, 1.07, 46.11], [0.74, 10.76, 45.04], [0.74, 8.42, 44.02], [2.73, 11.19, 43.48], [0.74, 0.9, 43.32], [2.73, 1.27, 41.67], [2.73, 8.96, 41.55], [0.73, 11.71, 40.91], [0.72, 9.41, 39.96], [2.7, 1.12, 39.01], [2.69, 9.85, 38.36], [0.7, 11.56, 38.25], [2.71, 11.96, 36.58], [0.72, 1.65, 36.45], [0.78, 10.37, 35.9], [0.69, 8.03, 34.93], [2.77, 11.78, 33.76], [2.74, 8.49, 33.44], [0.76, 10.16, 33.35], [10.71, 2.65, 46.48], [0.74, 4.25, 46.6], [10.71, 7.05, 46.11], [10.71, 4.78, 45.04], [10.71, 2.44, 44.02], [0.74, 5.2, 43.48], [10.71, 6.88, 43.32], [0.74, 7.25, 41.67], [0.74, 2.98, 41.55], [10.71, 5.73, 40.91], [10.69, 3.43, 39.96], [0.7, 7.1, 39.01], [0.7, 3.87, 38.36], [10.67, 5.58, 38.25], [0.67, 5.92, 36.59], [10.64, 7.63, 36.47], [10.62, 4.4, 35.85], [10.74, 2.08, 34.91], [0.5, 5.78, 33.86], [0.69, 2.55, 33.09], [10.62, 4.12, 33.24], [4.73, 8.64, 46.48], [6.72, 10.24, 46.6], [4.73, 1.07, 46.11], [4.72, 10.76, 45.04], [4.73, 8.42, 44.02], [6.72, 11.19, 43.48], [4.73, 0.9, 43.32], [6.72, 1.27, 41.67], [6.72, 8.96, 41.55], [4.72, 11.71, 40.91], [4.7, 9.41, 39.96], [6.69, 1.12, 39.01], [6.68, 9.85, 38.36], [4.69, 11.56, 38.25], [6.67, 11.92, 36.62], [4.66, 1.66, 36.47], [4.67, 10.36, 35.91], [4.76, 8.05, 34.94], [6.52, 11.75, 33.91], [6.64, 8.45, 33.12], [4.68, 10.11, 33.34], [2.73, 2.65, 46.48], [4.73, 4.25, 46.6], [2.73, 7.05, 46.11], [2.73, 4.78, 45.04], [2.73, 2.44, 44.02], [4.73, 5.2, 43.48], [2.73, 6.88, 43.32], [4.73, 7.25, 41.67], [4.73, 2.98, 41.55], [2.73, 5.73, 40.91], [2.71, 3.43, 39.96], [4.69, 7.1, 39.01], [4.69, 3.87, 38.36], [2.69, 5.58, 38.25], [4.71, 5.91, 36.59], [2.71, 7.59, 36.47], [2.66, 4.44, 35.84], [2.61, 2.13, 34.8], [4.92, 5.78, 33.91], [4.61, 2.6, 33.45], [2.65, 4.37, 33.27], [8.72, 8.64, 46.48], [10.71, 10.24, 46.6], [8.72, 1.07, 46.11], [8.71, 10.76, 45.04], [8.72, 8.42, 44.02], [10.71, 11.19, 43.48], [8.72, 0.9, 43.32], [10.71, 1.27, 41.67], [10.71, 8.96, 41.55], [8.71, 11.71, 40.91], [8.69, 9.41, 39.96], [10.68, 1.12, 39.01], [10.67, 9.85, 38.36], [8.68, 11.56, 38.25], [10.69, 11.9, 36.61], [8.71, 1.62, 36.47], [8.64, 10.4, 35.87], [8.6, 8.09, 34.8], [10.81, 11.76, 33.96], [10.64, 8.6, 33.44], [8.61, 10.33, 33.33], [6.72, 2.65, 46.48], [8.72, 4.25, 46.6], [6.72, 7.05, 46.11], [6.72, 4.78, 45.04], [6.72, 2.44, 44.02], [8.72, 5.2, 43.48], [6.72, 6.88, 43.32], [8.72, 7.25, 41.67], [8.72, 2.98, 41.55], [6.72, 5.73, 40.91], [6.7, 3.43, 39.96], [8.68, 7.1, 39.01], [8.68, 3.87, 38.36], [6.68, 5.58, 38.25], [8.69, 5.96, 36.57], [6.71, 7.62, 36.46], [6.78, 4.38, 35.87], [6.68, 2.04, 34.94], [8.7, 5.83, 33.62], [8.7, 2.44, 33.38], [6.78, 4.11, 33.28]], "relaxed_positions_A": [[1.86, 1.65, 7.16], [5.6, 8.8, 7.98], [0.47, 3.21, 8.19], [3.03, 0.06, 8.47], [9.02, 6.01, 8.66], [1.65, 10.45, 9.79], [10.52, 4.23, 9.38], [7.5, 7.92, 9.18], [4.38, 1.59, 9.86], [1.7, 4.5, 9.85], [4.5, 7.61, 9.72], [8.96, 11.96, 10.73], [7.69, 4.77, 10.3], [1.21, 1.52, 10.01], [10.26, 7.27, 10.35], [4.98, 10.55, 9.5], [8.84, 9.24, 11.14], [9.14, 2.76, 11.12], [2.97, 2.94, 11.39], [3.02, 9.05, 11.28], [6.16, 0.34, 11.09], [0.04, 5.72, 11.29], [11.81, 11.64, 11.12], [5.93, 6.21, 11.31], [10.77, 1.43, 12.6], [4.61, 4.53, 12.54], [7.15, 10.53, 12.58], [1.4, 7.46, 12.48], [4.36, 1.27, 12.86], [1.68, 10.64, 12.83], [7.7, 7.42, 12.73], [10.22, 4.53, 12.76], [4.54, 7.71, 12.9], [7.48, 1.85, 12.82], [10.49, 10.14, 12.85], [1.43, 4.29, 12.98], [2.99, 5.98, 13.97], [8.98, 0.0, 13.97], [11.69, 2.99, 14.25], [0.28, 8.98, 14.25], [6.27, 8.98, 14.25], [5.7, 2.99, 14.25], [8.98, 5.98, 14.54], [2.99, 0.0, 14.54], [7.42, 4.23, 15.62], [4.55, 10.22, 15.62], [1.44, 1.75, 15.62], [10.53, 7.73, 15.62], [7.73, 10.61, 15.69], [10.22, 1.36, 15.69], [4.23, 4.62, 15.69], [1.75, 7.34, 15.69], [1.36, 10.53, 16.0], [7.34, 7.42, 16.0], [4.62, 1.44, 16.0], [10.61, 4.55, 16.0], [2.99, 2.99, 17.25], [2.99, 8.98, 17.25], [8.98, 8.98, 17.25], [8.98, 2.99, 17.25], [0.0, 6.27, 17.25], [5.98, 11.69, 17.25], [5.98, 5.7, 17.25], [0.0, 0.28, 17.25], [4.62, 7.42, 18.49], [10.61, 10.53, 18.49], [1.36, 4.55, 18.49], [7.34, 1.44, 18.49], [10.22, 7.34, 18.8], [7.73, 4.62, 18.8], [1.75, 1.36, 18.8], [4.23, 10.61, 18.8], [10.53, 1.75, 18.88], [1.44, 7.73, 18.88], [4.55, 4.23, 18.88], [7.42, 10.22, 18.88], [8.98, 0.0, 19.96], [2.99, 5.98, 19.96], [5.7, 8.98, 20.24], [6.27, 2.99, 20.24], [0.28, 2.99, 20.24], [11.69, 8.98, 20.24], [2.99, 0.0, 20.52], [8.98, 5.98, 20.52], [1.44, 10.22, 21.6], [10.53, 4.23, 21.6], [7.42, 7.73, 21.6], [4.55, 1.75, 21.6], [4.23, 7.34, 21.68], [10.22, 10.61, 21.68], [1.75, 4.62, 21.68], [7.73, 1.36, 21.68], [7.34, 4.55, 21.99], [1.36, 1.44, 21.99], [10.61, 7.42, 21.99], [4.62, 10.53, 21.99], [8.98, 8.98, 23.23], [8.98, 2.99, 23.23], [2.99, 2.99, 23.23], [2.99, 8.98, 23.23], [5.98, 0.28, 23.23], [0.0, 5.7, 23.23], [0.0, 11.69, 23.23], [5.98, 6.27, 23.23], [10.61, 1.44, 24.47], [4.62, 4.55, 24.47], [7.34, 10.53, 24.47], [1.36, 7.42, 24.47], [4.23, 1.36, 24.79], [1.75, 10.61, 24.79], [7.73, 7.34, 24.79], [10.22, 4.62, 24.79], [4.55, 7.73, 24.86], [7.42, 1.75, 24.86], [10.53, 10.22, 24.86], [1.44, 4.23, 24.86], [2.99, 5.98, 25.94], [8.98, 0.0, 25.94], [11.69, 2.99, 26.22], [0.28, 8.98, 26.22], [6.27, 8.98, 26.22], [5.7, 2.99, 26.22], [8.98, 5.98, 26.51], [2.99, 0.0, 26.51], [7.4, 4.26, 27.61], [4.55, 10.22, 27.55], [1.45, 1.79, 27.61], [10.54, 7.7, 27.58], [7.71, 10.56, 27.64], [10.19, 1.43, 27.65], [4.21, 4.63, 27.64], [1.78, 7.34, 27.65], [1.38, 10.56, 28.02], [7.3, 7.41, 27.91], [4.58, 1.47, 28.08], [10.63, 4.54, 27.93], [2.9, 3.07, 29.14], [3.12, 8.98, 29.24], [8.9, 8.86, 29.21], [9.01, 3.08, 29.26], [0.04, 6.15, 29.23], [5.96, 11.56, 29.25], [5.99, 5.79, 29.2], [11.95, 0.41, 29.19], [4.83, 7.49, 30.68], [10.37, 10.68, 30.06], [1.33, 4.36, 30.65], [7.5, 1.27, 30.23], [10.39, 7.42, 30.74], [7.64, 4.69, 30.86], [4.22, 10.64, 30.95], [10.6, 2.03, 30.96], [1.55, 7.61, 30.65], [4.44, 4.31, 30.63], [7.38, 10.08, 30.9], [9.01, -0.03, 31.89], [3.01, 6.02, 31.94], [6.1, 2.79, 31.55], [0.04, 9.37, 31.43], [0.87, 11.97, 31.52], [0.75, 8.64, 46.53], [2.74, 10.25, 46.65], [0.75, 1.08, 46.16], [0.74, 10.77, 45.09], [0.75, 8.43, 44.07], [2.74, 11.19, 43.53], [0.75, 0.9, 43.37], [2.74, 1.28, 41.72], [2.74, 8.97, 41.6], [0.74, 11.72, 40.96], [0.72, 9.42, 40.01], [2.71, 1.13, 39.06], [2.7, 9.86, 38.41], [0.71, 11.57, 38.3], [2.72, 11.98, 36.61], [0.72, 1.66, 36.51], [0.78, 10.38, 35.93], [0.71, 8.04, 34.97], [2.77, 11.79, 33.85], [2.77, 8.47, 33.47], [0.77, 10.17, 33.38], [10.72, 2.66, 46.53], [0.75, 4.26, 46.65], [10.72, 7.06, 46.16], [10.72, 4.79, 45.09], [10.72, 2.44, 44.07], [0.74, 5.21, 43.53], [10.72, 6.89, 43.37], [0.75, 7.26, 41.72], [0.75, 2.98, 41.6], [10.72, 5.74, 40.96], [10.7, 3.43, 40.01], [0.71, 7.11, 39.06], [0.71, 3.87, 38.41], [10.68, 5.58, 38.3], [0.67, 5.95, 36.63], [10.65, 7.64, 36.52], [10.64, 4.42, 35.9], [10.73, 2.1, 34.98], [0.5, 5.78, 33.91], [0.66, 2.55, 33.13], [10.59, 4.11, 33.31], [4.73, 8.64, 46.53], [6.73, 10.25, 46.65], [4.73, 1.08, 46.16], [4.73, 10.77, 45.09], [4.74, 8.43, 44.07], [6.73, 11.19, 43.53], [4.74, 0.9, 43.37], [6.73, 1.28, 41.72], [6.73, 8.97, 41.6], [4.73, 11.72, 40.96], [4.71, 9.42, 40.01], [6.7, 1.13, 39.06], [6.69, 9.86, 38.41], [4.7, 11.57, 38.3], [6.66, 11.94, 36.66], [4.67, 1.67, 36.53], [4.68, 10.38, 35.95], [4.77, 8.06, 35.0], [6.53, 11.76, 33.96], [6.62, 8.42, 33.15], [4.68, 10.11, 33.4], [2.74, 2.66, 46.53], [4.74, 4.26, 46.65], [2.74, 7.06, 46.16], [2.74, 4.79, 45.09], [2.74, 2.44, 44.07], [4.73, 5.21, 43.53], [2.74, 6.89, 43.37], [4.74, 7.26, 41.72], [4.74, 2.98, 41.6], [2.74, 5.74, 40.96], [2.72, 3.43, 40.01], [4.7, 7.11, 39.06], [4.7, 3.87, 38.41], [2.7, 5.58, 38.3], [4.73, 5.92, 36.61], [2.72, 7.6, 36.51], [2.67, 4.47, 35.9], [2.6, 2.16, 34.85], [4.94, 5.8, 33.93], [4.62, 2.57, 33.5], [2.67, 4.34, 33.33], [8.72, 8.64, 46.53], [10.72, 10.25, 46.65], [8.72, 1.08, 46.16], [8.72, 10.77, 45.09], [8.73, 8.43, 44.07], [10.72, 11.19, 43.53], [8.73, 0.9, 43.37], [10.72, 1.28, 41.72], [10.72, 8.97, 41.6], [8.72, 11.72, 40.96], [8.7, 9.42, 40.01], [10.69, 1.13, 39.06], [10.68, 9.86, 38.41], [8.69, 11.57, 38.3], [10.7, 11.92, 36.65], [8.71, 1.62, 36.53], [8.65, 10.43, 35.91], [8.6, 8.12, 34.85], [10.83, 11.79, 34.0], [10.65, 8.59, 33.48], [8.62, 10.3, 33.36], [6.73, 2.66, 46.53], [8.73, 4.26, 46.65], [6.73, 7.06, 46.16], [6.73, 4.79, 45.09], [6.73, 2.44, 44.07], [8.72, 5.21, 43.53], [6.73, 6.89, 43.37], [8.73, 7.26, 41.72], [8.72, 2.98, 41.6], [6.73, 5.74, 40.96], [6.71, 3.43, 40.01], [8.69, 7.11, 39.06], [8.69, 3.87, 38.41], [6.69, 5.58, 38.3], [8.7, 5.98, 36.59], [6.72, 7.63, 36.52], [6.78, 4.39, 35.9], [6.68, 2.05, 35.0], [8.7, 5.83, 33.74], [8.7, 2.4, 33.44], [6.79, 4.09, 33.32]], "largest_force_eV_per_A": 0.022}, "notes_on_the_results": {"warnings": ["Mg₃P₂'s bare levels, and so the dipole, are those of its partly filled plane, and may be far from a real surface's. So may the line-up, where the crystals hardly bond.", "The joined cell has rearranged, moving an atom of Mg in Mg₃P₂ by 3.6 Å, and another search could end elsewhere.", "Alone, the slab of Mg₃P₂ has rearranged, moving an atom of Mg by 2.1 Å. Its bare levels are that slab's, and the work is measured against it."]}, "run_times": ["structure search with the learned potential PET-MAD and D3 (286 atoms): 1,581 s on 16 vCPUs (AMD EPYC).", "r²SCAN+rVV10 potentials and edges of a bulk crystal in our DFT code (40 atoms): 16 s on 16 vCPUs (Intel Xeon).", "HSE06 band edges of a bulk crystal in our DFT code (40 atoms): 53 s on 16 vCPUs (Intel Xeon).", "r²SCAN+rVV10 relaxation of a slab in our DFT code, 3 runs (126 to 286 atoms): 178 to 2,100 s each on 16 vCPUs (AMD EPYC).", "r²SCAN+rVV10 single point of a slab in our DFT code, 3 runs (126 to 286 atoms): 75 to 644 s each on 16 vCPUs (AMD EPYC)."]}